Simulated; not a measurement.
{"material": "amorphous Ge₂₀Sb₁₁Te₃₅.₉Se₃₃.₁", "family": "chalcogenide glasses", "design": {"Ge": 20, "As": 0, "Sb": 11, "Si": 0, "Ga": 0, "chalcogens": {"Te": 52, "Se": 48}}, "nominal_atomic_percent": {"Ge": 20, "Sb": 11, "Te": 35.88, "Se": 33.12}, "method": "One small cell of this glass, which a learned potential quenched from the melt. r²SCAN-D3 in the DFT code relaxed the atoms without spin, in a cell whose volume the potential had set, and HSE06 was run on the result. A gap lies between a cell's highest filled and lowest empty levels at Γ. The gap without tail states leaves about four orbitals per hundred atoms out of each band. The formation energy is from the elements' crystals, with no correction. The quench is many orders of magnitude faster than any real melt's, and the glass has no hydrogen or pores, so a deposited film may be denser or lighter. This composition may crystallise or unmix when it is really melted. In tests r²SCAN-D3 lowered the potential's resting cells by 20 to 75 meV/atom, so the potential's structures are approximate.", "check_against_measurements": "None of these values has been checked against measurements.", "atoms_in_the_cell": {"Ge": 16, "Sb": 8, "Se": 26, "Te": 28}, "shows_crystalline_order": false, "formation_energy_ev_per_atom": -0.07, "r2scan_gap_ev": 0.672, "r2scan_gap_without_tail_states_ev": 1.12, "hse06_gap_ev": 1.004, "hse06_gap_without_tail_states_ev": 1.485, "relaxation": {"converged": true, "steps": 16, "energy_change_ev": -2.666, "largest_force_left_ev_per_angstrom": 0.045}, "structure_from_the_learned_potential": {"cubic_cell_side_angstrom": 13.764, "positions_angstrom": {"Ge": [[13.107, 2.262, 4.244], [2.716, 0.862, 7.94], [5.683, 4.887, 11.574], [2.328, 13.188, 1.588], [13.336, 12.622, 7.623], [6.37, 13.302, 1.233], [0.32, 7.401, 12.535], [12.494, 6.006, 9.278], [5.805, 3.481, 2.014], [4.544, 11.213, 7.956], [12.18, 0.387, 1.091], [12.449, 10.678, 2.091], [7.21, 4.5, 5.35], [7.651, 10.958, 12.398], [6.468, 5.733, 1.084], [1.962, 9.484, 7.186]], "Sb": [[2.256, 5.624, 10.28], [5.01, 7.008, 4.598], [11.748, 3.408, 13.4], [5.915, 0.759, 5.29], [0.345, 5.641, 5.958], [1.333, 3.979, 1.91], [1.053, 10.863, 13.021], [5.181, 8.415, 10.203]], "Se": [[12.514, 4.13, 2.867], [6.507, 7.649, 2.537], [1.212, 10.757, 1.9], [4.885, 13.577, 8.237], [10.194, 1.625, 0.738], [8.078, 11.678, 0.88], [3.033, 12.509, 13.088], [3.995, 3.676, 10.373], [3.173, 2.978, 7.068], [2.365, 8.613, 12.8], [13.753, 1.689, 13.635], [5.589, 9.812, 12.419], [3.67, 10.534, 5.831], [6.478, 9.951, 8.54], [5.005, 4.279, 4.26], [12.733, 0.048, 3.396], [10.451, 5.158, 10.174], [11.842, 12.037, 0.073], [13.208, 8.018, 10.38], [12.024, 6.743, 7.061], [1.344, 13.544, 6.329], [6.954, 6.403, 10.246], [4.677, 6.185, 13.311], [0.907, 5.107, 12.605], [0.366, 4.28, 9.098], [6.958, 6.621, 6.321]], "Te": [[9.541, 8.139, 1.239], [10.053, 11.393, 9.707], [1.67, 1.083, 10.315], [7.46, 1.459, 2.802], [13.432, 12.977, 10.226], [9.605, 9.434, 11.617], [7.977, 12.993, 10.804], [8.795, 5.735, 13.613], [1.942, 2.74, 4.484], [11.052, 0.016, 7.036], [2.365, 6.642, 2.381], [12.444, 8.113, 0.722], [3.751, 2.412, 0.772], [5.646, 0.688, 12.639], [7.319, 3.081, 12.612], [7.435, 2.513, 6.963], [2.622, 6.889, 7.239], [10.196, 7.103, 3.881], [7.741, 12.521, 6.066], [9.057, 4.342, 3.549], [13.23, 10.161, 6.724], [10.026, 9.72, 4.963], [7.372, 10.356, 4.401], [11.091, 2.75, 10.698], [11.995, 2.55, 6.598], [0.561, 7.8, 4.078], [4.585, 12.258, 2.812], [2.562, 10.513, 9.545]]}}, "structure_relaxed_by_dft": {"cubic_cell_side_angstrom": 13.764, "positions_angstrom": {"Ge": [[13.175, 2.276, 4.243], [2.34, 0.774, 7.821], [5.824, 5.143, 11.236], [2.231, 13.301, 1.686], [12.98, 12.552, 7.75], [6.324, 13.229, 1.014], [0.284, 7.36, 12.816], [12.608, 5.898, 9.435], [5.818, 3.4, 1.909], [4.299, 11.339, 7.991], [12.03, 0.512, 1.039], [12.347, 10.833, 2.357], [7.476, 4.206, 5.151], [7.881, 11.043, 12.367], [6.695, 5.539, 0.885], [1.706, 9.526, 7.486]], "Sb": [[2.374, 5.915, 10.254], [5.679, 7.231, 4.684], [11.843, 3.343, 12.97], [5.715, 0.602, 4.883], [0.582, 5.759, 5.973], [1.485, 4.334, 1.884], [0.824, 10.764, 13.327], [5.152, 8.68, 10.447]], "Se": [[12.762, 4.324, 3.085], [6.523, 7.551, 2.205], [1.109, 10.89, 2.186], [4.634, 13.708, 7.806], [10.143, 1.758, 0.393], [8.142, 11.707, 0.917], [2.584, 12.589, 13.087], [4.138, 4.051, 9.95], [2.601, 2.849, 6.597], [2.3, 8.567, 13.108], [0.014, 1.721, 13.729], [5.89, 9.806, 12.68], [3.384, 10.388, 5.979], [6.28, 10.192, 8.644], [5.225, 4.296, 4.137], [12.199, 0.239, 3.376], [10.538, 4.942, 10.093], [11.799, 12.076, 0.239], [13.246, 7.923, 10.585], [12.232, 6.653, 7.176], [1.067, 13.157, 6.394], [6.952, 6.846, 10.028], [4.84, 6.086, 13.192], [0.877, 5.08, 13.009], [0.544, 4.246, 9.499], [7.42, 6.265, 6.344]], "Te": [[9.756, 8.072, 1.428], [10.346, 11.556, 9.642], [1.689, 0.942, 10.254], [7.464, 1.382, 2.573], [12.907, 13.127, 10.326], [9.877, 9.597, 11.505], [7.945, 13.257, 11.019], [8.888, 5.517, 13.245], [2.102, 2.061, 4.218], [10.892, 0.069, 6.77], [2.597, 6.84, 2.861], [12.552, 8.13, 1.197], [3.782, 2.408, 0.723], [5.637, 0.262, 12.398], [7.536, 3.377, 12.025], [7.355, 2.188, 6.742], [2.687, 7.03, 7.533], [9.969, 7.099, 4.006], [7.414, 12.357, 5.931], [9.367, 4.175, 3.455], [12.821, 9.935, 7.348], [9.924, 9.771, 5.269], [7.315, 10.089, 4.338], [11.375, 2.478, 10.291], [12.239, 2.44, 6.712], [0.63, 8.04, 4.373], [4.577, 12.17, 2.623], [2.382, 10.807, 9.65]]}}, "run_times": ["a learned potential's quench at 0.5 K/ps in LAMMPS, 4 melts to a run, 4 runs (399 to 401 atoms): 4,671 to 7,175 s each on 4 vCPUs (AMD EPYC, Intel Xeon).", "a learned potential's quench of 6 small cells in LAMMPS (78 atoms): 210 s on 4 vCPUs (AMD EPYC).", "r²SCAN-D3 relaxation, 6 runs (78 to 82 atoms): 235 to 442 s each on 16 vCPUs (Intel Xeon).", "r²SCAN-D3 single point, 6 runs (78 to 82 atoms): 13 to 33 s each on 16 vCPUs (Intel Xeon).", "HSE06 single point, 6 runs (78 to 82 atoms): 53 to 115 s each on 16 vCPUs (Intel Xeon)."]}